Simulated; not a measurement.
{"formula": "Cs4AgSb2Cl12", "space_group": "R-3m", "property": "plasma frequency and Fermi velocity", "method": {"name": "r²SCAN+rVV10", "program": "The DFT code and BoltzTraP2 26.3.1", "known_error": "In our tests on 28 metals, its plasma frequencies missed the measured ones by 13% in the median and were mostly too high, most of all in the magnets Fe and FeSn, at 1.7 and 2.6 times the measured."}, "notes": ["BoltzTraP2 interpolated the bands from 132 irreducible k-points. The sums over the Fermi surface are at 300 K, without spin–orbit coupling. The plasma frequency is Drude's, unscreened. All electrons are taken to have one mean free path λ, which isn't calculated. Correlations that make electrons heavier are left out."], "caution": "The crystal's structure or ground state is in some doubt; see the notes after the results.", "structure": {"cell": {"a": 7.41, "c": 36.246}, "sites": [["Cs", "6c", 0, 0, 0.1249], ["Cs", "6c", 0, 0, 0.3752], ["Ag", "3a", 0, 0, 0], ["Sb", "6c", 0, 0, 0.2473], ["Cl", "18h", 0.1617, 0.8383, 0.2083], ["Cl", "18h", 0.1647, 0.8353, 0.958]], "relaxed_in": "r²SCAN+rVV10", "starting_structure": "a guess, made by putting other elements into another crystal's structure, and relaxing or resizing it with learned potentials"}, "values": {"plasma_frequency_eV": 1.09, "rms_fermi_velocity_1e5_m_per_s": 2.33, "resistivity_times_mean_free_path_1e-16_ohm_m2": 102, "lowest_plasma_frequency_eV": 0.61, "highest_plasma_frequency_eV": 1.27, "resistivity_times_mean_free_path_along_best_axis_1e-16_ohm_m2": 76.6, "resistivity_times_mean_free_path_along_worst_axis_1e-16_ohm_m2": 300}, "ground_state": {"method": "r²SCAN+rVV10", "program": "dft", "energy_above_hull_meV_per_atom": 0, "magnetic_order": "none"}, "notes_on_the_results": {"notes": ["The plasma frequency is 1.27 eV in the ab plane and 0.61 along c, with a root mean square of 1.09. On their own k-mesh, these sums have 0.26 states per eV and atom at the Fermi level.", "The resistivity times λ is 76.6 × 10⁻¹⁶ Ω m² in the ab plane and 300 along c, with a harmonic mean of 102.", "The remaining notes are on the crystal's structure and ground state.", "The ground state's Fermi level lies about 0.2 eV below a gap of about 2.4 eV, with 1 hole between them for every 19 atoms.", "In our runs, under 1% of the halogen-rich crystals that began from a measured structure were metals without moments. So the real crystal may distort, split its valences or take moments, and have a gap, though HSE06 seldom opened one in such a metal's own structure."]}, "run_times": {"this_property": ["r²SCAN+rVV10 single point with band energies, 5 runs (19 atoms, 108 k-points): from 19 s (bands at 48 k-points) to 45 s (bands at 320 k-points) on 16 vCPUs, summing to 2.6 min.", "BoltzTraP2, band interpolation and Boltzmann transport, 3 runs (19 atoms, 2 bands): from 2 s (28 irreducible k-points) to 2 s (132 irreducible k-points) on 4 vCPUs (Intel Xeon), summing to 6 s.", "Together these used 43 vCPU-minutes."]}}